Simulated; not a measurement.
{"series": "Pairs of C on a site of O with a defect on a site of O in polar Hf0.5Zr0.5O2 with its cations ordered, at the charge +2", "what_changes": "the partner", "about": "These values are gathered from the members' own records, and the series may have further members that aren't given here. A pair of members is compared in the methods that have both. The methods disagree on it if two put it in opposite orders, each by more than any stated margin, and it's otherwise too close to tell if one is within that margin. Signs are counted likewise. A percentage is null where the mean size is within the margin. Agreement between methods doesn't show that they're right.", "quantities": [{"quantity": "the relaxation volume with the Fermi level tied to the conduction band's edge, in Å³", "methods_and_checks": ["Plane-wave PAW DFT, from supercells' stresses, with each method on its own lattice. Against measurements, and as a share of their mean size, HSE06 missed the volumes of 12 dopants in Si, Ge, GaAs and diamond by 20% on average, the pressure shifts of 16 levels in Si, Ge, GaAs and InP by 19%, and the traceless dipoles of 6 defects in Si and diamond by 26%, with every clear sign right. Most of those levels' shifts are largely the band's own. No other host was checked, and so no oxide or nitride."], "members": [{"member": "C on a site of O", "HSE06": 11.1, "DD-r²SCAN": 11.8, "r²SCAN": 11.7}, {"member": "a vacancy of O", "HSE06": 6.8, "DD-r²SCAN": 7.6, "r²SCAN": 7.6}], "agreement": {"margin": 0.7, "all methods": {"on_each_member's_sign": {"agree": 2, "disagree": 0}, "on_each_pair's_order": {"agree": 1, "disagree": 0}}, "DD-r²SCAN against HSE06": {"on_each_member's_sign": {"agree": 2, "disagree": 0}, "on_each_pair's_order": {"agree": 1, "disagree": 0}, "mean_difference": 0.75, "mean_absolute_difference_as_percent_of_the_mean_size": 8.4, "mean_absolute_difference_in_changes_between_members_as_percent_of_their_mean_size": 2.3}, "r²SCAN against HSE06": {"on_each_member's_sign": {"agree": 2, "disagree": 0}, "on_each_pair's_order": {"agree": 1, "disagree": 0}, "mean_difference": 0.7, "mean_absolute_difference_as_percent_of_the_mean_size": 7.8, "mean_absolute_difference_in_changes_between_members_as_percent_of_their_mean_size": 4.7}}}]}